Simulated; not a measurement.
{"series": "Pairs of Ta on a site of Hf with a defect on a site of Hf in polar Hf0.5Zr0.5O2 with its cations ordered, at the charge -1", "what_changes": "the partner", "about": "These values are gathered from the members' own records, and the series may have further members that aren't given here. A pair of members is compared in the methods that have both. The methods disagree on it if two put it in opposite orders, each by more than any stated margin, and it's otherwise too close to tell if one is within that margin. Signs are counted likewise. A percentage is null where the mean size is within the margin. Agreement between methods doesn't show that they're right.", "quantities": [{"quantity": "the relaxation volume with the Fermi level tied to the valence band's edge, in Å³", "methods_and_checks": ["Plane-wave PAW DFT, from supercells' stresses, with each method on its own lattice. Against measurements, and as a share of their mean size, HSE06 missed the volumes of 12 dopants in Si, Ge, GaAs and diamond by 20% on average, the pressure shifts of 16 levels in Si, Ge, GaAs and InP by 19%, and the traceless dipoles of 6 defects in Si and diamond by 26%, with every clear sign right. Most of those levels' shifts are largely the band's own. No other host was checked, and so no oxide or nitride."], "members": [{"member": "Al on a site of Hf", "HSE06": -3.7, "DD-r²SCAN": -3.5, "r²SCAN": -3.5}, {"member": "Ga on a site of Hf", "HSE06": -1.7, "DD-r²SCAN": -1.6, "r²SCAN": -1.5}, {"member": "La on a site of Hf", "HSE06": 13.0, "DD-r²SCAN": 13.5, "r²SCAN": 13.5}, {"member": "Mg on a site of Hf", "HSE06": -1.8, "DD-r²SCAN": -1.8, "r²SCAN": -1.7}, {"member": "Sc on a site of Hf", "HSE06": -0.8, "DD-r²SCAN": -0.4, "r²SCAN": -0.6}, {"member": "Si on a site of Hf", "HSE06": 2.3, "DD-r²SCAN": 2.2, "r²SCAN": 2.2}, {"member": "Sr on a site of Hf", "HSE06": 10.6, "DD-r²SCAN": 10.6, "r²SCAN": 11.0}, {"member": "Y on a site of Hf", "HSE06": 5.1, "DD-r²SCAN": 5.6, "r²SCAN": 5.5}, {"member": "a vacancy of Hf", "HSE06": 0.0, "DD-r²SCAN": -0.1, "r²SCAN": 0.0}], "agreement": {"margin": 0.7, "all methods": {"on_each_member's_sign": {"agree": 7, "disagree": 0, "too_close_to_tell": 2}, "on_each_pair's_order": {"agree": 34, "disagree": 0, "too_close_to_tell": 2}}, "DD-r²SCAN against HSE06": {"on_each_member's_sign": {"agree": 7, "disagree": 0, "too_close_to_tell": 2}, "on_each_pair's_order": {"agree": 34, "disagree": 0, "too_close_to_tell": 2}, "mean_difference": 0.167, "mean_absolute_difference_as_percent_of_the_mean_size": 4.9, "mean_absolute_difference_in_changes_between_members_as_percent_of_their_mean_size": 4.3}, "r²SCAN against HSE06": {"on_each_member's_sign": {"agree": 7, "disagree": 0, "too_close_to_tell": 2}, "on_each_pair's_order": {"agree": 34, "disagree": 0, "too_close_to_tell": 2}, "mean_difference": 0.211, "mean_absolute_difference_as_percent_of_the_mean_size": 5.4, "mean_absolute_difference_in_changes_between_members_as_percent_of_their_mean_size": 3.5}}}]}